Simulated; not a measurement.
{"material": "Pnma LaAsTe(001) on Pnma Sb₂Se₃(101)", "family": "junctions of semiconductors and insulators", "design": {"substrate": "Sb2Se3", "film": "LaAsTe", "fit": 1}, "method": "One abrupt interface between two stoichiometric slabs in vacuum, at 0 K, with the film strained to the substrate. Indices are on the axes of each space group's standard setting. Each crystal was relaxed beforehand in r²SCAN+rVV10 in VASP. The learned potential PET-MAD ranked its faces and endings, and with D3 chose the arrangement, and but for magnetic metals and some other magnets set the film's thinning and inner displacements and each slab's far face, which DFT holds as they are. r²SCAN+rVV10 in our DFT code (PAW, 480 eV, dipole correction) relaxed up to 6 Å on each side of the interface, and the same atoms of each slab alone, for up to three pairs of endings. The values are those of the pair with the highest work of separation less the cost of its two cuts, which is the potential's less what the bare slabs gain in DFT. Band edges are those of the unstrained bulk crystals in HSE06, plus any spin–orbit shift from r²SCAN in VASP, lined up by the atoms' potentials in each slab's middle, and followed to the interface along any field there.", "check_against_measurements": {"summary": "The valence offsets were compared with published measurements on 103 pairs, whatever face was measured, and the conduction offsets on 40, many of them derived from measured gaps. They were 0.91 and 0.93 eV off (root mean square). Half of the valence offsets were within 0.38 eV, but 19 missed by over 1 eV, and the worst by 3.9 eV. Sorted afterwards, those with a face that is said to be made neutral by a partly filled plane, or with a warning of a field, did no better than predicting no change, and those with a gap of over 6 eV were about 1.2 eV off. The work and the dipole are unchecked. About a fifth of the library was added after this comparison: most of its magnets, ordered alloys and semimetals, every crystal of over 24 atoms, and those with Pr, Nd or a noble gas.", "properties": {"valence offset": {"bar": "missed, with a mean error in a change of 0.92 eV, against a bar of 0.35 and 1.76 for predicting no change", "least_change_taken_as_resolved": "0.95 eV"}, "conduction offset": {"bar": "missed, with a mean error in a change of 0.70 eV, against a bar of 0.35 and 1.42 for predicting no change", "least_change_taken_as_resolved": "0.95 eV"}}}, "warnings": ["Spin–orbit coupling may close or invert LaAsTe's gap, which these edges don't allow for, so they may be out by a few tenths of an eV.", "Nothing tests how far the two crystals would react in time, or whether this interface could be grown. Other faces, endings or oxygen contents can give very different values."], "caution": "Some of these results are doubtful; see the notes after them.", "substrate": {"formula": "Sb2Se3", "space_group": "Pnma", "lattice_lengths_A": [11.993, 3.991, 11.636], "face": "(101)", "cells_in_the_ending": 1, "outer_planes_before_relaxing": "Se, Se at 1.4 Å, Sb at 1.8 Å, SbSe at 2.2 Å", "on_the_relaxed_bare_face": "each element's outermost atom lies at a depth of 0.0 Å for Se and 1.7 Å for Sb", "hse06_gap_eV": 1.34, "r2scan_rvv10_gap_without_spin_orbit_coupling_eV": 1.12, "spin_orbit_coupling_included": true, "bare_ionisation_energy_eV": 5.89, "bare_electron_affinity_eV": 4.55}, "film": {"formula": "LaAsTe", "space_group": "Pnma", "lattice_lengths_A": [7.898, 4.183, 10.36], "face": "(001)", "cells_in_the_ending": 1, "outer_planes_before_relaxing": "LaTe, As at 1.2 Å, As at 2.0 Å", "on_the_relaxed_bare_face": "each element's outermost atom lies at a depth of 0.0 Å for Te, 0.5 Å for La and 1.1 Å for As", "note": "The lattice lengths are the unstrained crystal's, and the bare levels the strained film's.", "hse06_gap_eV": 0.46, "r2scan_rvv10_gap_without_spin_orbit_coupling_eV": 0.27, "spin_orbit_coupling_included": true, "bare_ionisation_energy_eV": 4.21, "bare_electron_affinity_eV": 3.76}, "fit": "4 cells of LaAsTe(001) on 2 of Sb₂Se₃(101), with [100] along [010], in 133.4 Å² and 240 atoms; the film is strained by +1.1% and −0.1% in the plane and −0.3% along its normal", "values": {"valence_offset_eV": 0.92, "conduction_offset_eV": 0.04, "work_of_separation_J_per_m2": 0.51, "shortest_distance_across_A": 2.85, "interface_dipole_eV": -0.76, "alignment": "between types I and II, as the two conduction edges are nearly level"}, "standard_errors": {}, "definitions": {"valence_offset_eV": "The film's valence edge less the substrate's.", "conduction_offset_eV": "The film's conduction edge less the substrate's.", "work_of_separation_J_per_m2": "The energy to part the interface into two relaxed slabs, with the film still strained.", "shortest_distance_across_A": "The shortest distance between an atom of the substrate and one of the film.", "interface_dipole_eV": "How far joining raises the film's levels against the substrate's, from where a common vacuum level puts them."}, "search": ["the learned potential PET-MAD, with D3's dispersion, relaxed 32 placings, and has a work of separation of 0.48 J/m² for this one", "Sb₂Se₃ ends, before relaxing and in one cell of its face, in Se, Se at 1.4 Å, Sb at 1.8 Å, SbSe at 2.2 Å", "LaAsTe ends, before relaxing and in one cell of its face, in LaTe, As at 1.2 Å, As at 2.0 Å"], "other_endings": [], "bonding": "shortest distance across 2.85 Å (Te–Sb, the film's atom first); contacts within 1.17 times their covalent radii and 0.7 Å of both atoms' shortest: Te–Sb 1.5 per nm² at 2.85–3.06 Å, La–Se 3.7 per nm² at 3.05–3.26 Å", "structure": {"cell_A": [[7.983, 0.0, 0.0], [0.0, 16.71, 0.0], [0.0, 0.0, 64.8]], "symbols": "Se Se Sb Se Sb Sb Se Sb Se Se Se Se Sb Se Sb Sb Se Sb Se Se Se Se Sb Se Sb Sb Se Sb Se Se Se Se Sb Se Sb Sb Se Sb Se Se Se Se Sb Se Sb Sb Se Sb Se Se Se Se Sb Se Sb Sb Se Sb Se Se Se Se Sb Se Sb Sb Se Sb Se Se Se Se Sb Se Sb Sb Se Sb Se Se Se Se Sb Se Sb Sb Se Sb Se Se Se Se Sb Se Sb Sb Se Sb Se Se Se Se Sb Se Sb Sb Se Sb Se Se Se Se Sb Se Sb Sb Se Sb Se Se La Te As As Te La La Te As As Te La La Te As As Te La La Te As As Te La La Te As As Te La La Te As As Te La La Te As As Te La La Te As As Te La La Te As As Te La La Te As As Te La La Te As As Te La La Te As As Te La La Te As As Te La La Te As As Te La La Te As As Te La La Te As As Te La La Te As As Te La La Te As As Te La La Te As As Te La La Te As As Te La", "substrate_atoms": 120, "positions_from_the_learned_potential_A": [[3.0, 14.91, 6.71], [1.0, 11.79, 7.97], [1.0, 14.41, 8.36], [0.99, 8.28, 8.4], [2.98, 6.59, 8.86], [2.99, 11.04, 9.79], [1.0, 4.12, 9.83], [2.99, 2.0, 10.44], [3.0, 13.41, 10.8], [1.0, 0.18, 11.17], [2.99, 6.96, 11.46], [1.0, 10.4, 11.98], [0.99, 5.1, 12.21], [2.99, 2.97, 12.84], [1.0, 12.84, 12.85], [1.0, 0.63, 13.82], [2.99, 15.55, 13.98], [2.99, 9.5, 14.32], [2.99, 12.14, 14.7], [2.99, 6.31, 14.89], [1.0, 9.39, 16.11], [1.0, 3.56, 16.31], [1.0, 6.2, 16.68], [1.0, 0.15, 17.02], [2.99, 15.07, 17.18], [2.99, 2.85, 18.15], [1.0, 12.73, 18.16], [2.99, 10.6, 18.78], [2.99, 5.29, 19.05], [1.0, 8.78, 19.54], [2.99, 15.53, 19.82], [1.0, 2.3, 20.3], [1.0, 13.71, 20.57], [2.99, 11.58, 21.19], [1.0, 4.74, 21.2], [1.0, 9.23, 22.17], [2.99, 7.45, 22.33], [2.99, 1.4, 22.67], [2.99, 4.04, 23.05], [2.99, 14.92, 23.24], [1.0, 1.29, 24.46], [1.0, 12.16, 24.66], [1.0, 14.81, 25.03], [1.0, 8.76, 25.37], [2.99, 6.97, 25.53], [2.99, 11.46, 26.5], [0.99, 4.53, 26.69], [2.91, 2.47, 27.28], [3.01, 13.89, 27.51], [0.96, 0.56, 28.07], [2.98, 7.35, 28.23], [1.11, 10.87, 28.62], [0.98, 5.66, 29.07], [2.98, 3.36, 29.73], [1.11, 13.29, 29.71], [1.03, 0.98, 30.77], [3.0, 15.95, 31.04], [2.95, 9.79, 30.53], [3.01, 12.3, 31.43], [0.86, 8.1, 31.41], [6.99, 14.91, 6.71], [4.99, 11.79, 7.97], [4.99, 14.41, 8.36], [4.98, 8.28, 8.4], [6.97, 6.59, 8.86], [6.99, 11.04, 9.79], [4.99, 4.12, 9.83], [6.98, 2.0, 10.44], [6.99, 13.41, 10.8], [4.99, 0.18, 11.17], [6.98, 6.96, 11.46], [4.99, 10.4, 11.98], [4.98, 5.1, 12.21], [6.99, 2.97, 12.84], [4.99, 12.84, 12.85], [4.99, 0.63, 13.82], [6.99, 15.55, 13.98], [6.99, 9.5, 14.32], [6.99, 12.14, 14.7], [6.99, 6.31, 14.89], [4.99, 9.39, 16.11], [4.99, 3.56, 16.31], [4.99, 6.2, 16.68], [4.99, 0.15, 17.02], [6.99, 15.07, 17.18], [6.99, 2.85, 18.15], [4.99, 12.73, 18.16], [6.99, 10.6, 18.78], [6.99, 5.29, 19.05], [4.99, 8.78, 19.54], [6.99, 15.53, 19.82], [4.99, 2.3, 20.3], [4.99, 13.71, 20.57], [6.99, 11.58, 21.19], [4.99, 4.74, 21.2], [4.99, 9.23, 22.17], [6.99, 7.45, 22.33], [6.99, 1.4, 22.67], [6.99, 4.04, 23.05], [6.99, 14.92, 23.24], [4.99, 1.29, 24.46], [4.99, 12.16, 24.66], [4.99, 14.81, 25.03], [4.99, 8.76, 25.37], [6.99, 6.97, 25.53], [6.99, 11.46, 26.5], [4.95, 4.52, 26.65], [7.01, 2.38, 27.35], [7.01, 13.84, 27.54], [4.99, 0.55, 28.05], [6.95, 7.3, 28.22], [4.92, 10.87, 28.51], [4.96, 5.43, 29.04], [6.96, 3.44, 29.74], [4.95, 13.26, 29.54], [4.89, 1.04, 30.59], [6.92, 15.97, 31.12], [6.97, 9.66, 30.44], [7.06, 12.27, 31.27], [5.24, 9.36, 32.38], [2.02, 1.38, 57.52], [7.81, 16.0, 58.09], [5.08, 1.4, 56.89], [3.83, 16.01, 55.97], [1.07, 1.39, 54.58], [6.64, 16.01, 54.84], [2.71, 16.02, 52.78], [5.21, 1.39, 52.73], [7.81, 15.95, 51.58], [1.16, 1.45, 50.76], [3.75, 16.0, 49.61], [6.26, 1.38, 49.57], [2.27, 1.38, 47.61], [7.74, 16.0, 47.57], [5.15, 1.44, 46.42], [3.82, 15.96, 45.6], [1.22, 1.39, 44.44], [6.7, 16.02, 44.4], [2.71, 16.02, 42.45], [5.21, 1.39, 42.4], [7.81, 15.95, 41.25], [1.16, 1.45, 40.43], [3.75, 16.0, 39.28], [6.26, 1.38, 39.24], [2.33, 1.37, 37.18], [7.82, 16.03, 37.35], [5.16, 1.38, 36.01], [3.87, 15.98, 35.14], [1.17, 1.39, 33.97], [6.85, 15.96, 34.26], [2.02, 5.56, 57.52], [7.81, 3.47, 58.09], [5.08, 5.57, 56.89], [3.83, 3.48, 55.97], [1.07, 5.56, 54.58], [6.64, 3.48, 54.84], [2.71, 3.48, 52.78], [5.21, 5.57, 52.73], [7.81, 3.42, 51.58], [1.16, 5.63, 50.76], [3.75, 3.47, 49.61], [6.26, 5.56, 49.57], [2.27, 5.56, 47.61], [7.74, 3.47, 47.57], [5.15, 5.62, 46.42], [3.82, 3.42, 45.6], [1.22, 5.57, 44.44], [6.7, 3.48, 44.4], [2.71, 3.48, 42.45], [5.21, 5.57, 42.4], [7.81, 3.42, 41.25], [1.16, 5.63, 40.43], [3.75, 3.47, 39.28], [6.26, 5.56, 39.24], [2.32, 5.58, 37.14], [7.87, 3.47, 37.38], [5.19, 5.59, 36.02], [3.87, 3.48, 35.11], [1.21, 5.49, 33.92], [6.88, 3.5, 34.42], [2.02, 9.74, 57.52], [7.81, 7.65, 58.09], [5.08, 9.75, 56.89], [3.83, 7.65, 55.97], [1.07, 9.74, 54.58], [6.64, 7.65, 54.84], [2.71, 7.66, 52.78], [5.21, 9.75, 52.73], [7.81, 7.6, 51.58], [1.16, 9.8, 50.76], [3.75, 7.65, 49.61], [6.26, 9.73, 49.57], [2.27, 9.74, 47.61], [7.74, 7.65, 47.57], [5.15, 9.8, 46.42], [3.82, 7.6, 45.6], [1.22, 9.75, 44.44], [6.7, 7.66, 44.4], [2.71, 7.66, 42.45], [5.21, 9.75, 42.4], [7.81, 7.6, 41.25], [1.16, 9.8, 40.43], [3.75, 7.65, 39.28], [6.26, 9.73, 39.24], [2.28, 9.75, 37.29], [7.81, 7.64, 37.33], [5.16, 9.71, 36.14], [3.93, 7.67, 35.2], [1.31, 9.95, 34.27], [7.02, 7.73, 34.19], [2.02, 13.92, 57.52], [7.81, 11.82, 58.09], [5.08, 13.93, 56.89], [3.83, 11.83, 55.97], [1.07, 13.92, 54.58], [6.64, 11.83, 54.84], [2.71, 11.84, 52.78], [5.21, 13.92, 52.73], [7.81, 11.78, 51.58], [1.16, 13.98, 50.76], [3.75, 11.82, 49.61], [6.26, 13.91, 49.57], [2.27, 13.91, 47.61], [7.74, 11.82, 47.57], [5.15, 13.98, 46.42], [3.82, 11.78, 45.6], [1.22, 13.93, 44.44], [6.7, 11.84, 44.4], [2.71, 11.84, 42.45], [5.21, 13.92, 42.4], [7.81, 11.78, 41.25], [1.16, 13.98, 40.43], [3.75, 11.82, 39.28], [6.26, 13.91, 39.24], [2.27, 13.92, 37.2], [7.78, 11.84, 37.37], [5.15, 13.95, 36.06], [3.81, 11.81, 35.26], [1.16, 13.89, 34.12], [6.7, 11.76, 34.27]], "relaxed_positions_A": [[3.0, 14.91, 6.71], [1.0, 11.79, 7.97], [1.0, 14.41, 8.36], [0.99, 8.28, 8.4], [2.98, 6.59, 8.86], [2.99, 11.04, 9.79], [1.0, 4.12, 9.83], [2.99, 2.0, 10.44], [3.0, 13.41, 10.8], [1.0, 0.18, 11.17], [2.99, 6.96, 11.46], [1.0, 10.4, 11.98], [0.99, 5.1, 12.21], [2.99, 2.97, 12.84], [1.0, 12.84, 12.85], [1.0, 0.63, 13.82], [2.99, 15.55, 13.98], [2.99, 9.5, 14.32], [2.99, 12.14, 14.7], [2.99, 6.31, 14.89], [1.0, 9.39, 16.11], [1.0, 3.56, 16.31], [1.0, 6.2, 16.68], [1.0, 0.15, 17.02], [2.99, 15.07, 17.18], [2.99, 2.85, 18.15], [1.0, 12.73, 18.16], [2.99, 10.6, 18.78], [2.99, 5.29, 19.05], [1.0, 8.78, 19.54], [2.99, 15.53, 19.82], [1.0, 2.3, 20.3], [1.0, 13.71, 20.57], [2.99, 11.58, 21.19], [1.0, 4.74, 21.2], [1.0, 9.23, 22.17], [2.99, 7.45, 22.33], [2.99, 1.4, 22.67], [2.99, 4.04, 23.05], [2.99, 14.92, 23.24], [1.0, 1.29, 24.46], [1.0, 12.16, 24.66], [1.0, 14.81, 25.03], [1.0, 8.76, 25.37], [2.99, 6.97, 25.53], [2.99, 11.46, 26.5], [0.99, 4.56, 26.62], [2.88, 2.48, 27.26], [3.0, 13.91, 27.44], [0.97, 0.62, 28.03], [2.97, 7.44, 28.21], [1.06, 10.87, 28.61], [0.97, 5.71, 29.02], [2.98, 3.43, 29.68], [1.06, 13.24, 29.66], [1.03, 1.01, 30.86], [3.01, 15.97, 30.99], [2.76, 9.9, 31.55], [3.06, 12.53, 31.46], [0.27, 7.72, 31.41], [6.99, 14.91, 6.71], [4.99, 11.79, 7.97], [4.99, 14.41, 8.36], [4.98, 8.28, 8.4], [6.97, 6.59, 8.86], [6.99, 11.04, 9.79], [4.99, 4.12, 9.83], [6.98, 2.0, 10.44], [6.99, 13.41, 10.8], [4.99, 0.18, 11.17], [6.98, 6.96, 11.46], [4.99, 10.4, 11.98], [4.98, 5.1, 12.21], [6.99, 2.97, 12.84], [4.99, 12.84, 12.85], [4.99, 0.63, 13.82], [6.99, 15.55, 13.98], [6.99, 9.5, 14.32], [6.99, 12.14, 14.7], [6.99, 6.31, 14.89], [4.99, 9.39, 16.11], [4.99, 3.56, 16.31], [4.99, 6.2, 16.68], [4.99, 0.15, 17.02], [6.99, 15.07, 17.18], [6.99, 2.85, 18.15], [4.99, 12.73, 18.16], [6.99, 10.6, 18.78], [6.99, 5.29, 19.05], [4.99, 8.78, 19.54], [6.99, 15.53, 19.82], [4.99, 2.3, 20.3], [4.99, 13.71, 20.57], [6.99, 11.58, 21.19], [4.99, 4.74, 21.2], [4.99, 9.23, 22.17], [6.99, 7.45, 22.33], [6.99, 1.4, 22.67], [6.99, 4.04, 23.05], [6.99, 14.92, 23.24], [4.99, 1.29, 24.46], [4.99, 12.16, 24.66], [4.99, 14.81, 25.03], [4.99, 8.76, 25.37], [6.99, 6.97, 25.53], [6.99, 11.46, 26.5], [4.95, 4.59, 26.62], [7.02, 2.4, 27.34], [7.0, 13.88, 27.46], [5.0, 0.58, 28.05], [6.96, 7.37, 28.16], [4.85, 10.88, 28.48], [4.92, 5.5, 29.01], [6.96, 3.49, 29.71], [4.93, 13.26, 29.46], [4.9, 1.05, 30.59], [6.93, 15.99, 31.1], [6.86, 9.63, 30.35], [7.06, 12.25, 31.24], [5.22, 9.56, 32.49], [2.15, 1.38, 57.49], [7.94, 16.0, 58.07], [5.21, 1.39, 56.87], [3.96, 16.0, 55.94], [1.2, 1.38, 54.56], [6.77, 16.0, 54.81], [2.84, 16.01, 52.75], [5.34, 1.39, 52.71], [7.95, 15.95, 51.55], [1.29, 1.44, 50.73], [3.88, 16.0, 49.58], [6.39, 1.37, 49.54], [2.4, 1.38, 47.59], [7.87, 16.0, 47.54], [5.28, 1.44, 46.39], [3.95, 15.95, 45.57], [1.35, 1.39, 44.42], [6.83, 16.01, 44.37], [2.84, 16.01, 42.42], [5.34, 1.39, 42.38], [7.95, 15.95, 41.22], [1.29, 1.44, 40.4], [3.88, 16.0, 39.25], [6.39, 1.37, 39.21], [2.45, 1.37, 37.22], [7.93, 16.03, 37.3], [5.29, 1.37, 36.04], [3.92, 16.0, 35.13], [1.28, 1.39, 33.89], [6.92, 15.97, 34.24], [2.15, 5.56, 57.49], [7.94, 3.46, 58.07], [5.21, 5.57, 56.87], [3.96, 3.47, 55.94], [1.2, 5.56, 54.56], [6.77, 3.47, 54.81], [2.84, 3.48, 52.75], [5.34, 5.56, 52.71], [7.95, 3.42, 51.55], [1.29, 5.62, 50.73], [3.88, 3.46, 49.58], [6.39, 5.55, 49.54], [2.4, 5.55, 47.59], [7.87, 3.46, 47.54], [5.28, 5.62, 46.39], [3.95, 3.42, 45.57], [1.35, 5.57, 44.42], [6.83, 3.48, 44.37], [2.84, 3.48, 42.42], [5.34, 5.56, 42.38], [7.95, 3.42, 41.22], [1.29, 5.62, 40.4], [3.88, 3.46, 39.25], [6.39, 5.55, 39.21], [2.41, 5.56, 37.19], [7.97, 3.45, 37.3], [5.3, 5.55, 36.07], [3.94, 3.48, 35.12], [1.32, 5.5, 33.96], [6.96, 3.5, 34.34], [2.15, 9.73, 57.49], [7.94, 7.64, 58.07], [5.21, 9.75, 56.87], [3.96, 7.65, 55.94], [1.2, 9.74, 54.56], [6.77, 7.65, 54.81], [2.84, 7.66, 52.75], [5.34, 9.74, 52.71], [7.95, 7.59, 51.55], [1.29, 9.8, 50.73], [3.88, 7.64, 49.58], [6.39, 9.73, 49.54], [2.4, 9.73, 47.59], [7.87, 7.64, 47.54], [5.28, 9.79, 46.39], [3.95, 7.6, 45.57], [1.35, 9.74, 44.42], [6.83, 7.66, 44.37], [2.84, 7.66, 42.42], [5.34, 9.74, 42.38], [7.95, 7.59, 41.22], [1.29, 9.8, 40.4], [3.88, 7.64, 39.25], [6.39, 9.73, 39.21], [2.46, 9.74, 37.29], [7.94, 7.67, 37.25], [5.31, 9.71, 36.13], [3.98, 7.61, 35.22], [1.43, 9.84, 34.08], [6.95, 7.63, 34.17], [2.15, 13.91, 57.49], [7.94, 11.82, 58.07], [5.21, 13.92, 56.87], [3.96, 11.83, 55.94], [1.2, 13.92, 54.56], [6.77, 11.83, 54.81], [2.84, 11.83, 52.75], [5.34, 13.92, 52.71], [7.95, 11.77, 51.55], [1.29, 13.98, 50.73], [3.88, 11.82, 49.58], [6.39, 13.91, 49.54], [2.4, 13.91, 47.59], [7.87, 11.82, 47.54], [5.28, 13.97, 46.39], [3.95, 11.77, 45.57], [1.35, 13.92, 44.42], [6.83, 11.83, 44.37], [2.84, 11.83, 42.42], [5.34, 13.92, 42.38], [7.95, 11.77, 41.22], [1.29, 13.98, 40.4], [3.88, 11.82, 39.25], [6.39, 13.91, 39.21], [2.38, 13.92, 37.22], [7.93, 11.8, 37.28], [5.26, 13.93, 36.09], [3.9, 11.85, 35.25], [1.22, 13.9, 34.11], [6.79, 11.81, 34.25]], "largest_force_eV_per_A": 0.044}, "notes_on_the_results": {"warnings": ["The joined cell has rearranged, moving an atom of Se in Sb₂Se₃ by 2.7 Å, and another search could end elsewhere."]}, "run_times": ["structure search with the learned potential PET-MAD and D3 (240 atoms): 367 s on 16 vCPUs (AMD EPYC).", "r²SCAN+rVV10 potentials and edges of a bulk crystal in our DFT code, 2 runs (12 to 20 atoms): 10 to 27 s each on 16 vCPUs (AMD EPYC, Intel Xeon).", "HSE06 band edges of a bulk crystal in our DFT code, 2 runs (12 to 20 atoms): 24 to 43 s each on 16 vCPUs (AMD EPYC).", "r²SCAN+rVV10 relaxation of a slab in our DFT code (240 atoms): 1,912 s on 60 vCPUs (Intel Xeon).", "r²SCAN+rVV10 single point of a slab in our DFT code (240 atoms): 1,146 s on 60 vCPUs (Intel Xeon).", "r²SCAN+rVV10 relaxation of a slab in our DFT code, 2 runs (120 atoms): 312 to 545 s each on 16 vCPUs (AMD EPYC, Intel Xeon).", "r²SCAN+rVV10 single point of a slab in our DFT code, 2 runs (120 atoms): 185 to 290 s each on 16 vCPUs (AMD EPYC, Intel Xeon).", "r²SCAN+rVV10 relaxation of a slab in our DFT code, with no result as it stopped with an error, 2 runs: 577 to 1,159 s each on 16 vCPUs (AMD EPYC, Intel Xeon)."]}